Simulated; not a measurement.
{"formula": "Hf5Sn3Se", "space_group": "P6_3/mcm", "property": "orbital make-up of the electronic states", "method": {"name": "r²SCAN, with Löwdin's projections of the states", "program": "our DFT code", "known_error": "In our tests on 61 crystals, our DFT code and VASP agreed within 0.05 eV on a centre and 1 point on a share nine times in ten, but another choice of orbitals often changes a share by 10 to 60% of itself, and typically moves a centre by 0.1 eV, or by 0.3 for an early metal's d and 0.7 for a metal's p."}, "notes": ["Our DFT code projects the states on free atoms' orbitals, made orthogonal by Löwdin's method, and our own script averages over energy, so counts and shares are approximate.", "A shell's centre is the mean energy of the middle 80% of its filled states, over all its element's atoms, and its marks are the means around their 10% and 90% points. Its count includes its share of the bonds, so a formally empty shell has one too.", "Energies are from the Fermi level, and states are counted down to −17 eV. A shell may have gaps between its marks, so its centre is a mean and needn't be a level. Weight in a distant band can pull a mark far out, and the centre too.", "Densities of states are of both spins, and are converged to about 5%, except beside narrow peaks and in dips. Those at the Fermi level are averaged over about 0.1 eV, so beside a steep edge they take in its tail.", "The rest of the states lies in shells that aren't named, such as most elements' outer s, or in no orbital, as between the atoms. Most metals' empty p shells aren't projected on, so their neighbours' counts and shares take in part of that weight.", "These states are calculated without spin–orbit coupling, which would split Hf 5d, Se 4p and Sn 5p."], "values": {"filled_shells": {"Hf 5d": {"electrons_per_atom": 3.2, "centre_eV": -2.52, "lower_mark_eV": -7.0, "upper_mark_eV": -0.5}, "Sn 5s": {"electrons_per_atom": 1.3, "centre_eV": -8.41, "lower_mark_eV": -9.8, "upper_mark_eV": -5.2}, "Sn 5p": {"electrons_per_atom": 3.0, "centre_eV": -3.26, "lower_mark_eV": -6.1, "upper_mark_eV": -1.6}, "Se 4p": {"electrons_per_atom": 4.4, "centre_eV": -5.67, "lower_mark_eV": -7.9, "upper_mark_eV": -2.5}}, "states_at_the_fermi_level_per_eV_per_atom": 0.32, "mean_states_per_eV_per_atom_in_ranges_from_the_fermi_level": {"−1.5 to 0 eV": 0.5, "−0.3 to 0 eV": 0.28, "0 to 0.3 eV": 0.37, "0 to 1.5 eV": 0.54}, "shares_at_the_fermi_level_percent": {"Hf 5d": 87, "Sn 5p": 6, "Se 4p": 1, "the rest": 6}, "states_at_the_fermi_level_per_eV_per_atom_of_its_element": {"Hf 5d": 0.5, "Sn 5s": 0.004, "Sn 5p": 0.055, "Se 4p": 0.039}}, "structure": {"cell": {"a": 8.517, "c": 5.98}, "sites": [["Hf", "4d", "1/3", "2/3", 0], ["Hf", "6g", 0.2655, 0, 0.25], ["Sn", "6g", 0.6052, 0, 0.25], ["Se", "2b", 0, 0, 0]], "relaxed_in": "r²SCAN", "starting_structure": "a guess, made by putting other elements into another crystal's structure, and relaxing or resizing it with learned potentials"}, "ground_state": {"method": "r²SCAN", "program": "our DFT code", "energy_above_hull_meV_per_atom": 0, "magnetic_order": "none"}, "notes_on_the_results": {"notes": ["Within 1.5 eV of the Fermi level the density of states, per eV and atom and averaged over about 0.1 eV, is highest (0.91) at the upper end of that range. Within 1.5 eV of the Fermi level it is lowest (0.25) at −0.15 eV."]}, "run_times": {"this_property": ["Our DFT code, r²SCAN single point with density of states (18 atoms, 150 k-points, 891-point k-mesh for the density of states): 36 s on 16 vCPUs (AMD EPYC)."]}}